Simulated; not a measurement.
{"material": "F-43m TmNiSb(110) on P2₁/m ZrSe₃(001)", "family": "junctions of semiconductors and insulators", "design": {"substrate": "ZrSe3", "film": "TmNiSb", "fit": 1}, "method": "One abrupt interface between two stoichiometric slabs in vacuum, at 0 K, with the film strained to the substrate. Indices are on the axes of each space group's standard setting. Each crystal was relaxed beforehand in r²SCAN+rVV10 in VASP. The learned potential PET-MAD ranked its faces and endings, and with D3 chose the arrangement, and but for magnetic metals and some other magnets set the film's thinning and inner displacements and each slab's far face, which DFT holds as they are. r²SCAN+rVV10 in our DFT code (PAW, 480 eV, dipole correction) relaxed up to 6 Å on each side of the interface, and the same atoms of each slab alone, for up to three pairs of endings. The values are those of the pair with the highest work of separation less the cost of its two cuts, which is the potential's less what the bare slabs gain in DFT. Band edges are those of the unstrained bulk crystals in HSE06, plus any spin–orbit shift from r²SCAN in VASP, lined up by the atoms' potentials in each slab's middle, and followed to the interface along any field there.", "check_against_measurements": {"summary": "The valence offsets were compared with published measurements on 103 pairs, whatever face was measured, and the conduction offsets on 40, many of them derived from measured gaps. They were 0.91 and 0.93 eV off (root mean square). Half of the valence offsets were within 0.38 eV, but 19 missed by over 1 eV, and the worst by 3.9 eV. Sorted afterwards, those with a face that is said to be made neutral by a partly filled plane, or with a warning of a field, did no better than predicting no change, and those with a gap of over 6 eV were about 1.2 eV off. The work and the dipole are unchecked. About a fifth of the library was added after this comparison: most of its magnets, ordered alloys and semimetals, every crystal of over 24 atoms, and those with Pr, Nd or a noble gas.", "properties": {"valence offset": {"bar": "missed, with a mean error in a change of 0.92 eV, against a bar of 0.35 and 1.76 for predicting no change", "least_change_taken_as_resolved": "0.95 eV"}, "conduction offset": {"bar": "missed, with a mean error in a change of 0.70 eV, against a bar of 0.35 and 1.42 for predicting no change", "least_change_taken_as_resolved": "0.95 eV"}}}, "known_limit": "Where our DFT code holds a lanthanide's 4f shell in the core, it uses pslibrary's PAW files with an added f projector. That projector was set by agreement with VASP, so a repeat in VASP isn't wholly independent.", "warnings": ["The 4f electrons of Tm are held in the core, as for a trivalent atom, by pslibrary's PAW files with an added f projector that was set by agreement with VASP.", "Nothing tests how far the two crystals would react in time, or whether this interface could be grown. Other faces, endings or oxygen contents can give very different values."], "caution": "Some of these results are doubtful; see the notes after them.", "substrate": {"formula": "ZrSe3", "space_group": "P2_1/m", "lattice_lengths_A": [5.418, 3.761, 9.544], "face": "(001)", "cells_in_the_ending": 1, "outer_planes_before_relaxing": "Se₂, Zr at 1.7 Å, Se at 2.6 Å", "on_the_relaxed_bare_face": "each element's outermost atom lies at a depth of 0.0 Å for Se and 1.6 Å for Zr", "hse06_gap_eV": 0.95, "r2scan_rvv10_gap_without_spin_orbit_coupling_eV": 0.56, "spin_orbit_coupling_included": true, "bare_ionisation_energy_eV": 5.71, "bare_electron_affinity_eV": 4.77}, "film": {"formula": "TmNiSb", "space_group": "F-43m", "lattice_lengths_A": [6.233, 6.233, 6.233], "face": "(110)", "cells_in_the_ending": 1, "outer_planes_before_relaxing": "TmNiSb, TmNiSb at 2.2 Å", "on_the_relaxed_bare_face": "each element's outermost atom lies at a depth of 0.0 Å for Sb, 0.1 Å for Tm and 0.3 Å for Ni", "note": "The lattice lengths are the unstrained crystal's, and the bare levels the strained film's.", "hse06_gap_eV": 0.38, "r2scan_rvv10_gap_without_spin_orbit_coupling_eV": 0.36, "spin_orbit_coupling_included": true, "bare_ionisation_energy_eV": 3.9, "bare_electron_affinity_eV": 3.52}, "fit": "3 cells of TmNiSb(110) on 4 of ZrSe₃(001), with [1-1-2] along [010], in 81.5 Å² and 186 atoms; the film is strained by +0.4% and −1.5% in the plane and +0.4% along its normal", "values": {"valence_offset_eV": 0.8, "conduction_offset_eV": 0.23, "work_of_separation_J_per_m2": 1.12, "shortest_distance_across_A": 2.43, "interface_dipole_eV": -1.02, "alignment": "staggered (type II), with the lower conduction edge in ZrSe₃ and the higher valence edge in TmNiSb"}, "standard_errors": {"valence_offset_eV": 0.2, "conduction_offset_eV": 0.2, "interface_dipole_eV": 0.2}, "definitions": {"valence_offset_eV": "The film's valence edge less the substrate's.", "conduction_offset_eV": "The film's conduction edge less the substrate's.", "work_of_separation_J_per_m2": "The energy to part the interface into two relaxed slabs, with the film still strained.", "shortest_distance_across_A": "The shortest distance between an atom of the substrate and one of the film.", "interface_dipole_eV": "How far joining raises the film's levels against the substrate's, from where a common vacuum level puts them.", "standard_errors": "Rough allowances for tied endings, a field in a slab, charge in r²SCAN's bands or a semimetal's gap on the k-mesh. They aren't statistical, and leave out the method's own error."}, "search": ["the learned potential PET-MAD, with D3's dispersion, relaxed 32 placings, and has a work of separation of 1.23 J/m² for this one", "ZrSe₃ ends, before relaxing and in one cell of its face, in Se₂, Zr at 1.7 Å, Se at 2.6 Å", "TmNiSb ends, before relaxing and in one cell of its face, in TmNiSb, TmNiSb at 2.2 Å", "the potential has no spin, and was given Y in place of Tm"], "other_endings": [], "bonding": "shortest distance across 2.43 Å (Ni–Se, the film's atom first); contacts within 1.17 times their covalent radii and 0.7 Å of both atoms' shortest: Ni–Se 3.7 per nm² at 2.43–2.63 Å, Tm–Se 8.6 per nm² at 2.70–3.15 Å, Sb–Se 1.2 per nm² at 2.96 Å", "structure": {"cell_A": [[7.522, 0.0, 0.0], [0.0, 10.835, 0.0], [0.0, 0.0, 61.44]], "symbols": "Se Se Zr Se Se Zr Se Se Se Se Zr Se Se Zr Se Se Se Se Zr Se Se Zr Se Se Se Se Zr Se Se Zr Se Se Se Se Zr Se Se Zr Se Se Se Se Zr Se Se Zr Se Se Se Se Zr Se Se Zr Se Se Se Se Zr Se Se Zr Se Se Se Se Zr Se Se Zr Se Se Se Se Zr Se Se Zr Se Se Se Se Zr Se Se Zr Se Se Se Se Zr Se Se Zr Se Se Tm Ni Sb Tm Ni Sb Tm Ni Sb Tm Ni Sb Tm Ni Sb Tm Ni Sb Tm Ni Sb Tm Ni Sb Tm Ni Sb Tm Ni Sb Tm Ni Sb Tm Ni Sb Tm Ni Sb Tm Ni Sb Tm Ni Sb Tm Ni Sb Tm Ni Sb Tm Ni Sb Tm Ni Sb Tm Ni Sb Tm Ni Sb Tm Ni Sb Tm Ni Sb Tm Ni Sb Tm Ni Sb Tm Ni Sb Tm Ni Sb Tm Ni Sb Tm Ni Sb Tm Ni Sb", "substrate_atoms": 96, "positions_from_the_learned_potential_A": [[0.94, 5.23, 6.72], [0.93, 2.16, 6.74], [2.82, 0.98, 8.36], [2.82, 3.69, 9.35], [0.94, 0.98, 10.35], [0.94, 3.69, 11.33], [2.82, 2.49, 12.94], [2.82, 4.84, 12.99], [0.94, 1.06, 16.17], [0.94, 3.41, 16.23], [2.82, 2.21, 17.84], [2.82, 4.92, 18.81], [0.94, 2.21, 19.82], [0.94, 4.92, 20.8], [2.82, 3.72, 22.4], [2.82, 0.66, 22.46], [0.94, 2.29, 25.64], [0.94, 4.64, 25.69], [2.82, 3.45, 27.3], [2.86, 0.71, 28.4], [0.95, 3.42, 29.21], [0.98, 0.82, 30.4], [2.73, 4.94, 31.79], [2.92, 2.34, 31.66], [0.94, 10.65, 6.72], [0.93, 7.57, 6.74], [2.82, 6.4, 8.36], [2.82, 9.11, 9.35], [0.94, 6.4, 10.35], [0.94, 9.11, 11.33], [2.82, 7.91, 12.94], [2.82, 10.26, 12.99], [0.94, 6.47, 16.17], [0.94, 8.83, 16.23], [2.82, 7.63, 17.84], [2.82, 10.34, 18.81], [0.94, 7.63, 19.82], [0.94, 10.34, 20.8], [2.82, 9.14, 22.4], [2.82, 6.08, 22.46], [0.94, 7.71, 25.64], [0.94, 10.06, 25.69], [2.82, 8.86, 27.3], [2.89, 6.14, 28.2], [0.91, 8.87, 29.29], [0.99, 6.08, 30.01], [2.71, 10.33, 32.25], [2.46, 7.43, 31.66], [4.7, 5.23, 6.72], [4.69, 2.16, 6.74], [6.58, 0.98, 8.36], [6.58, 3.69, 9.35], [4.7, 0.98, 10.35], [4.7, 3.69, 11.33], [6.58, 2.49, 12.94], [6.58, 4.84, 12.99], [4.7, 1.06, 16.17], [4.7, 3.41, 16.23], [6.58, 2.21, 17.84], [6.58, 4.92, 18.81], [4.7, 2.21, 19.82], [4.7, 4.92, 20.8], [6.58, 3.72, 22.4], [6.58, 0.66, 22.46], [4.7, 2.29, 25.64], [4.7, 4.64, 25.69], [6.58, 3.45, 27.3], [6.6, 0.77, 28.4], [4.73, 3.48, 29.27], [4.74, 0.83, 30.38], [6.7, 4.83, 31.64], [6.8, 2.36, 32.05], [4.7, 10.65, 6.72], [4.69, 7.57, 6.74], [6.58, 6.4, 8.36], [6.58, 9.11, 9.35], [4.7, 6.4, 10.35], [4.7, 9.11, 11.33], [6.58, 7.91, 12.94], [6.58, 10.26, 12.99], [4.7, 6.47, 16.17], [4.7, 8.83, 16.23], [6.58, 7.63, 17.84], [6.58, 10.34, 18.81], [4.7, 7.63, 19.82], [4.7, 10.34, 20.8], [6.58, 9.14, 22.4], [6.58, 6.08, 22.46], [4.7, 7.71, 25.64], [4.7, 10.06, 25.69], [6.58, 8.86, 27.3], [6.47, 6.18, 28.29], [4.7, 8.88, 29.37], [4.62, 6.2, 30.35], [6.57, 10.38, 31.89], [5.66, 7.35, 32.66], [3.35, 5.58, 54.67], [3.25, 2.81, 54.47], [5.84, 7.41, 54.72], [7.07, 5.55, 52.38], [4.53, 6.45, 52.39], [2.05, 7.37, 52.41], [3.31, 5.55, 50.14], [0.79, 6.46, 50.14], [0.79, 3.75, 50.13], [2.05, 1.94, 47.92], [4.55, 6.46, 47.92], [2.05, 7.37, 47.92], [3.31, 5.55, 45.71], [0.79, 6.46, 45.71], [0.79, 3.75, 45.71], [7.07, 5.55, 43.5], [4.55, 6.46, 43.5], [4.55, 3.75, 43.49], [3.31, 5.55, 41.28], [3.3, 2.85, 41.28], [0.79, 3.75, 41.28], [7.07, 5.54, 39.01], [4.57, 6.48, 39.06], [2.05, 7.35, 39.06], [3.34, 5.55, 36.84], [0.79, 6.44, 36.78], [0.81, 3.75, 36.67], [7.2, 5.63, 34.31], [4.62, 6.52, 34.67], [2.2, 7.44, 34.72], [5.86, 1.97, 54.67], [5.75, 10.04, 54.47], [0.83, 3.79, 54.72], [2.06, 1.94, 52.38], [7.04, 2.84, 52.39], [4.56, 3.76, 52.41], [5.82, 1.94, 50.14], [3.3, 2.85, 50.14], [3.3, 0.14, 50.13], [4.56, 9.17, 47.92], [7.06, 2.85, 47.92], [4.55, 3.75, 47.92], [5.82, 1.94, 45.71], [3.3, 2.85, 45.71], [3.3, 0.14, 45.71], [2.05, 1.94, 43.5], [7.06, 2.85, 43.5], [7.06, 0.14, 43.49], [5.82, 1.94, 41.28], [5.81, 10.07, 41.28], [3.3, 0.14, 41.28], [2.05, 1.94, 39.01], [7.06, 2.85, 39.04], [4.54, 3.74, 39.06], [5.81, 1.98, 36.8], [3.27, 2.84, 36.76], [3.32, 0.16, 36.72], [2.2, 2.01, 34.3], [7.03, 2.72, 34.46], [4.64, 3.88, 34.67], [0.84, 9.19, 54.67], [0.74, 6.42, 54.47], [3.34, 0.18, 54.72], [4.56, 9.17, 52.38], [2.02, 10.06, 52.39], [7.07, 0.15, 52.41], [0.8, 9.17, 50.14], [5.81, 10.07, 50.14], [5.81, 7.37, 50.13], [7.07, 5.55, 47.92], [2.05, 10.07, 47.92], [7.06, 0.14, 47.92], [0.8, 9.17, 45.71], [5.81, 10.07, 45.71], [5.81, 7.37, 45.71], [4.56, 9.17, 43.5], [2.05, 10.07, 43.5], [2.05, 7.37, 43.49], [0.8, 9.17, 41.28], [0.79, 6.46, 41.28], [5.81, 7.37, 41.28], [4.56, 9.18, 39.01], [2.05, 10.09, 39.05], [7.05, 0.14, 39.03], [0.83, 9.14, 36.84], [5.8, 10.08, 36.72], [5.83, 7.39, 36.76], [4.66, 9.37, 34.22], [2.04, 10.08, 34.58], [7.22, 0.21, 34.73]], "relaxed_positions_A": [[0.94, 5.23, 6.72], [0.93, 2.16, 6.74], [2.82, 0.98, 8.36], [2.82, 3.69, 9.35], [0.94, 0.98, 10.35], [0.94, 3.69, 11.33], [2.82, 2.49, 12.94], [2.82, 4.84, 12.99], [0.94, 1.06, 16.17], [0.94, 3.41, 16.23], [2.82, 2.21, 17.84], [2.82, 4.92, 18.81], [0.94, 2.21, 19.82], [0.94, 4.92, 20.8], [2.82, 3.72, 22.4], [2.82, 0.66, 22.46], [0.94, 2.29, 25.64], [0.94, 4.64, 25.69], [2.82, 3.45, 27.3], [2.86, 0.72, 28.38], [0.95, 3.42, 29.21], [0.98, 0.82, 30.38], [2.7, 4.94, 31.79], [2.89, 2.38, 31.67], [0.94, 10.65, 6.72], [0.93, 7.57, 6.74], [2.82, 6.4, 8.36], [2.82, 9.11, 9.35], [0.94, 6.4, 10.35], [0.94, 9.11, 11.33], [2.82, 7.91, 12.94], [2.82, 10.26, 12.99], [0.94, 6.47, 16.17], [0.94, 8.83, 16.23], [2.82, 7.63, 17.84], [2.82, 10.34, 18.81], [0.94, 7.63, 19.82], [0.94, 10.34, 20.8], [2.82, 9.14, 22.4], [2.82, 6.08, 22.46], [0.94, 7.71, 25.64], [0.94, 10.06, 25.69], [2.82, 8.86, 27.3], [2.88, 6.14, 28.21], [0.9, 8.89, 29.29], [0.98, 6.11, 30.02], [2.8, 10.4, 32.3], [2.46, 7.48, 31.64], [4.7, 5.23, 6.72], [4.69, 2.16, 6.74], [6.58, 0.98, 8.36], [6.58, 3.69, 9.35], [4.7, 0.98, 10.35], [4.7, 3.69, 11.33], [6.58, 2.49, 12.94], [6.58, 4.84, 12.99], [4.7, 1.06, 16.17], [4.7, 3.41, 16.23], [6.58, 2.21, 17.84], [6.58, 4.92, 18.81], [4.7, 2.21, 19.82], [4.7, 4.92, 20.8], [6.58, 3.72, 22.4], [6.58, 0.66, 22.46], [4.7, 2.29, 25.64], [4.7, 4.64, 25.69], [6.58, 3.45, 27.3], [6.59, 0.77, 28.38], [4.72, 3.48, 29.27], [4.74, 0.86, 30.42], [6.69, 4.79, 31.65], [6.74, 2.28, 31.93], [4.7, 10.65, 6.72], [4.69, 7.57, 6.74], [6.58, 6.4, 8.36], [6.58, 9.11, 9.35], [4.7, 6.4, 10.35], [4.7, 9.11, 11.33], [6.58, 7.91, 12.94], [6.58, 10.26, 12.99], [4.7, 6.47, 16.17], [4.7, 8.83, 16.23], [6.58, 7.63, 17.84], [6.58, 10.34, 18.81], [4.7, 7.63, 19.82], [4.7, 10.34, 20.8], [6.58, 9.14, 22.4], [6.58, 6.08, 22.46], [4.7, 7.71, 25.64], [4.7, 10.06, 25.69], [6.58, 8.86, 27.3], [6.46, 6.19, 28.28], [4.69, 8.89, 29.36], [4.59, 6.2, 30.39], [6.59, 10.36, 31.91], [5.72, 7.36, 32.68], [3.36, 5.55, 54.5], [3.26, 2.78, 54.3], [5.86, 7.37, 54.55], [7.09, 5.52, 52.21], [4.55, 6.41, 52.22], [2.07, 7.34, 52.23], [3.32, 5.52, 49.96], [0.81, 6.43, 49.96], [0.81, 3.72, 49.96], [2.07, 1.91, 47.75], [4.57, 6.43, 47.75], [2.06, 7.33, 47.75], [3.32, 5.52, 45.54], [0.81, 6.43, 45.54], [0.81, 3.72, 45.54], [7.08, 5.52, 43.32], [4.57, 6.43, 43.32], [4.57, 3.72, 43.32], [3.32, 5.52, 41.11], [3.32, 2.81, 41.11], [0.81, 3.72, 41.11], [7.09, 5.51, 38.88], [4.59, 6.44, 38.93], [2.07, 7.32, 38.94], [3.33, 5.49, 36.77], [0.81, 6.41, 36.68], [0.82, 3.71, 36.59], [7.14, 5.57, 34.3], [4.59, 6.47, 34.65], [2.25, 7.44, 34.69], [5.87, 1.93, 54.5], [5.77, 10.0, 54.3], [0.84, 3.76, 54.55], [2.07, 1.91, 52.21], [7.05, 2.8, 52.22], [4.58, 3.73, 52.23], [5.83, 1.91, 49.96], [3.32, 2.81, 49.96], [3.32, 0.11, 49.96], [4.58, 9.13, 47.75], [7.08, 2.81, 47.75], [4.57, 3.72, 47.75], [5.83, 1.91, 45.54], [3.32, 2.81, 45.54], [3.32, 0.11, 45.54], [2.07, 1.91, 43.32], [7.08, 2.81, 43.32], [7.08, 0.11, 43.32], [5.83, 1.91, 41.11], [5.82, 10.04, 41.11], [3.32, 0.11, 41.11], [2.06, 1.91, 38.89], [7.08, 2.82, 38.91], [4.56, 3.71, 38.94], [5.8, 1.94, 36.72], [3.3, 2.8, 36.7], [3.32, 0.12, 36.67], [2.23, 1.94, 34.28], [7.05, 2.7, 34.51], [4.65, 3.82, 34.62], [0.86, 9.16, 54.5], [0.75, 6.39, 54.3], [3.35, 0.15, 54.55], [4.58, 9.13, 52.21], [2.04, 10.02, 52.22], [7.08, 0.11, 52.23], [0.82, 9.13, 49.96], [5.82, 10.04, 49.96], [5.82, 7.33, 49.96], [7.08, 5.52, 47.75], [2.06, 10.04, 47.75], [7.08, 0.11, 47.75], [0.82, 9.13, 45.54], [5.82, 10.04, 45.54], [5.82, 7.33, 45.54], [4.58, 9.13, 43.32], [2.06, 10.04, 43.32], [2.06, 7.33, 43.32], [0.82, 9.13, 41.11], [0.81, 6.43, 41.11], [5.82, 7.33, 41.11], [4.58, 9.14, 38.89], [2.07, 10.04, 38.92], [7.07, 0.11, 38.91], [0.81, 9.09, 36.76], [5.83, 10.05, 36.65], [5.82, 7.35, 36.69], [4.66, 9.34, 34.18], [2.06, 10.03, 34.61], [7.26, 0.19, 34.72]], "largest_force_eV_per_A": 0.06}, "notes_on_the_results": {"warnings": ["In r²SCAN's narrower gaps the two crystals' bands overlap, so charge that passes between them may make the offsets too small."]}, "run_times": ["structure search with the learned potential PET-MAD and D3 (186 atoms): 359 s on 16 vCPUs (AMD EPYC).", "r²SCAN+rVV10 potentials and edges of a bulk crystal in our DFT code, 2 runs (3 to 8 atoms): 7 to 10 s each on 16 vCPUs (AMD EPYC).", "HSE06 band edges of a bulk crystal in our DFT code (8 atoms): 9 s on 16 vCPUs (AMD EPYC).", "HSE06 band edges of a bulk crystal in our DFT code (3 atoms): 15 s on 16 vCPUs (AMD EPYC).", "r²SCAN+rVV10 relaxation of a slab in our DFT code, 3 runs (90 to 186 atoms): 178 to 1,370 s each on 16 vCPUs (Intel Xeon).", "r²SCAN+rVV10 single point of a slab in our DFT code, 3 runs (90 to 186 atoms): 122 to 725 s each on 16 vCPUs (Intel Xeon)."]}